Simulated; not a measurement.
{"material": "Fm-3m DyH₂(111) on Fm-3m HfO₂(111)", "family": "metals on semiconductors and insulators", "design": {"substrate": "HfO2 Fm-3m", "film": "DyH2", "fit": 1}, "method": "One abrupt interface between two stoichiometric slabs in vacuum, at 0 K, with the film strained to the substrate. Indices are on the axes of each space group's standard setting. Each crystal was relaxed beforehand in r²SCAN+rVV10 in VASP. The learned potential PET-MAD ranked its faces and endings, and with D3 chose the arrangement, and but for magnetic metals and some other magnets set the film's thinning and inner displacements and each slab's far face, which DFT holds as they are. r²SCAN+rVV10 in our DFT code (PAW, 480 eV, dipole correction) relaxed up to 6 Å on each side of the interface, and the same atoms of each slab alone, for up to three pairs of endings. The values are those of the pair with the highest work of separation less the cost of its two cuts, which is the potential's less what the bare slabs gain in DFT. Band edges are those of the unstrained bulk crystals in HSE06, plus any spin–orbit shift from r²SCAN in VASP, lined up by the atoms' potentials in each slab's middle, and followed to the interface along any field there.", "check_against_measurements": {"summary": "The barriers were compared with published measurements on 249 pairs, whatever face was measured and with a pair's two barriers related by its measured gap, and were 0.45 eV off for electrons and 0.53 for holes (root mean square), with the largest misses on wide gaps. Their differences between two substrates under one metal beat predicting none, though for electrons only narrowly without the gaps of over 5 eV, but those between two metals on one substrate didn't: they were 0.44 eV off against 0.38, though 70% of those measured at 0.2 eV or more had the right sign. The works were compared with those of 62 pairs, mostly from liquid drops on ceramics or glass and then raised by 28% (the median by which the solid metals' calculated surface energies exceed their liquids' measured surface tensions), and were 0.76 J/m² too high on average, most of all on nitrides, SiC and diamond, and their differences were worse than predicting none (1.04 against 0.54 J/m²). The dipole is unchecked. Where two metals' barriers were calculated to differ by 0.65 eV or more, the measured difference was typically a third of that, so a ranking of metals is the calculation's, and may not hold in real contacts. The 25 electron barriers that were calculated at 0.6 eV or less, with 1.5 eV or more for holes, were 0.5 eV too low on average. About a fifth of the library was added after this comparison: most of its magnets, ordered alloys and semimetals, every crystal of over 24 atoms, and those with Pr, Nd or a noble gas. Eleven electron barriers with those metals, seven of them Cr's, were then 0.77 eV off, or 0.43 without Cr on BN, which was 2.2 eV too low. Three more were stopped unfinished.", "properties": {"electron barrier": {"bar": "missed, with an error in a change of substrate of 0.63 eV, against a bar of 0.40 and 1.31 for predicting no change", "least_change_taken_as_resolved": "0.65 eV"}, "hole barrier": {"bar": "missed, with an error in a change of substrate of 0.80 eV, against a bar of 0.40 and 1.71 for predicting no change", "least_change_taken_as_resolved": "0.8 eV"}}, "failed": {"a barrier's change between two metals on one substrate": "an error of 0.44 eV, against a bar of 0.40 and 0.38 for predicting no change", "work of separation": "an error in a change of 1.04 J/m², against a bar of 0.45 and 0.54 for predicting no change"}}, "known_limit": "Against measurements of liquid metals on crystals with a gap, this method's works of separation did worse than predicting no change. They are those of ideal, clean faces, and can be many times the measured ones, above all on diamond, SiC and nitrides. Where our DFT code holds a lanthanide's 4f shell in the core, it uses pslibrary's PAW files with an added f projector. That projector was set by agreement with VASP, so a repeat in VASP isn't wholly independent. Our DFT code often warns that a k-mesh, which is shifted off Γ, lacks the crystal's symmetry. For 107 bulk crystals with that warning, the HSE06 gaps were within 0.1 eV of VASP's. Its effect on the slabs is untested.", "warnings": ["The 4f electrons of Dy are held in the core, as for a trivalent atom, by pslibrary's PAW files with an added f projector that was set by agreement with VASP.", "Nothing tests how far the two crystals would react in time, or whether this interface could be grown. Other faces, endings or oxygen contents can give very different values."], "substrate": {"formula": "HfO2", "space_group": "Fm-3m", "lattice_lengths_A": [5.038, 5.038, 5.038], "face": "(111)", "cells_in_the_ending": 1, "outer_planes_before_relaxing": "O, Hf at 0.7 Å, O at 1.5 Å, O at 2.9 Å", "on_the_relaxed_bare_face": "each element's outermost atom lies at a depth of 0.0 Å for O and 0.8 Å for Hf", "hse06_gap_eV": 5.43, "r2scan_rvv10_gap_without_spin_orbit_coupling_eV": 4.29, "spin_orbit_coupling_included": true, "bare_ionisation_energy_eV": 7.88, "bare_electron_affinity_eV": 2.45}, "film": {"formula": "DyH2", "space_group": "Fm-3m", "lattice_lengths_A": [5.168, 5.168, 5.168], "face": "(111)", "cells_in_the_ending": 1, "outer_planes_before_relaxing": "H, Dy at 0.7 Å, H at 1.5 Å, H at 3.0 Å", "on_the_relaxed_bare_face": "each element's outermost atom lies at a depth of 0.0 Å for H and 1.0 Å for Dy", "note": "The lattice lengths are the unstrained crystal's, and the bare levels the strained film's.", "bare_work_function_eV": 3.07}, "fit": "1 cell of DyH₂(111) on 1 of HfO₂(111), with [01-1] along [10-1], in 11.0 Å² and 33 atoms; the film is strained by −2.5% and −2.5% in the plane and +1.1% along its normal", "values": {"electron_barrier_eV": 1.16, "hole_barrier_eV": 4.27, "work_of_separation_J_per_m2": 2.02, "shortest_distance_across_A": 2.16, "interface_dipole_eV": -0.54}, "standard_errors": {}, "definitions": {"electron_barrier_eV": "The substrate's conduction edge less the Fermi level.", "hole_barrier_eV": "The Fermi level less the substrate's valence edge.", "work_of_separation_J_per_m2": "The energy to part the interface into two relaxed slabs, with the film still strained.", "shortest_distance_across_A": "The shortest distance between an atom of the substrate and one of the film.", "interface_dipole_eV": "How far joining raises the film's levels against the substrate's, from where a common vacuum level puts them."}, "search": ["the learned potential PET-MAD, with D3's dispersion, relaxed 32 placings, and has a work of separation of 2.38 J/m² for this one", "HfO₂ ends, before relaxing and in one cell of its face, in O, Hf at 0.7 Å, O at 1.5 Å, O at 2.9 Å", "DyH₂ ends, before relaxing and in one cell of its face, in H, Dy at 0.7 Å, H at 1.5 Å, H at 3.0 Å", "the potential has no spin, and was given Y in place of Dy"], "other_endings": [], "bonding": "shortest distance across 2.16 Å (H–Hf, the film's atom first); contacts within 1.17 times their covalent radii and 0.7 Å of both atoms' shortest: H–Hf 9.1 per nm² at 2.16 Å, Dy–O 9.1 per nm² at 2.31 Å", "structure": {"cell_A": [[3.562, 0.0, 0.0], [-1.781, 3.085, 0.0], [0.0, 0.0, 44.8]], "symbols": "O Hf O O Hf O O Hf O O Hf O O Hf O O Hf O O Hf O H Dy H H Dy H H Dy H H Dy H", "substrate_atoms": 21, "positions_from_the_learned_potential_A": [[0.0, 2.06, 6.72], [1.78, 3.08, 7.52], [1.78, 1.03, 8.25], [1.78, 3.08, 9.65], [1.78, 1.03, 10.39], [-0.0, 2.06, 11.12], [1.78, 1.03, 12.59], [0.0, 2.06, 13.32], [-0.0, 0.0, 14.04], [0.0, 2.06, 15.5], [-0.0, 0.0, 16.22], [1.78, 1.03, 16.95], [-0.0, 0.0, 18.41], [1.78, 1.03, 19.13], [0.0, 2.06, 19.86], [1.78, 1.03, 21.36], [-0.0, 2.06, 22.0], [0.0, 0.0, 22.82], [0.0, 2.06, 24.26], [0.0, 0.0, 24.9], [1.78, 1.03, 25.76], [0.01, 2.06, 38.08], [1.79, 1.03, 37.11], [0.01, 0.0, 36.38], [1.79, 1.03, 34.92], [0.01, 0.0, 34.11], [0.01, 2.06, 33.32], [0.01, 0.0, 31.86], [0.01, 2.06, 31.08], [1.79, 1.03, 30.29], [0.0, 2.06, 28.8], [1.79, 1.03, 28.03], [0.0, 0.0, 27.26]], "relaxed_positions_A": [[0.0, 2.06, 6.72], [1.78, 3.08, 7.52], [1.78, 1.03, 8.25], [1.78, 3.08, 9.65], [1.78, 1.03, 10.39], [-0.0, 2.06, 11.12], [1.78, 1.03, 12.59], [0.0, 2.06, 13.32], [0.0, 0.0, 14.04], [0.0, 2.06, 15.5], [0.0, 0.0, 16.22], [1.78, 1.03, 16.95], [0.0, 0.0, 18.41], [1.78, 1.03, 19.13], [0.0, 2.06, 19.86], [1.78, 1.03, 21.32], [0.0, 2.06, 22.05], [0.0, -0.0, 22.79], [0.0, 2.06, 24.23], [0.0, -0.0, 24.96], [1.78, 1.03, 25.7], [-0.02, 2.07, 37.95], [1.77, 1.04, 36.98], [-0.02, 0.01, 36.25], [1.76, 1.04, 34.79], [-0.02, 0.01, 33.98], [-0.02, 2.07, 33.19], [0.0, 0.0, 31.77], [0.0, 2.06, 30.97], [1.78, 1.03, 30.23], [0.0, 2.06, 28.7], [1.78, 1.03, 28.0], [0.0, -0.0, 27.12]], "largest_force_eV_per_A": 0.006}, "run_times": ["structure search with the learned potential PET-MAD and D3 (33 atoms): 59 s on 16 vCPUs (AMD EPYC).", "r²SCAN+rVV10 potentials and edges of a bulk crystal in our DFT code (3 atoms): 7 s on 16 vCPUs (Intel Xeon).", "HSE06 band edges of a bulk crystal in our DFT code (3 atoms): 8 s on 16 vCPUs (Intel Xeon).", "r²SCAN+rVV10 relaxation of a slab in our DFT code, 3 runs (12 to 33 atoms): 23 to 105 s each on 16 vCPUs (AMD EPYC).", "r²SCAN+rVV10 single point of a slab in our DFT code, 3 runs (12 to 33 atoms): 8 to 83 s each on 16 vCPUs (AMD EPYC, Intel Xeon)."]}